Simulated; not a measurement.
{"material": "Pnma TiSi(001) on P-3m1 HfSe₂(0001)", "family": "metals on semiconductors and insulators", "design": {"substrate": "HfSe2", "film": "TiSi", "fit": 1}, "method": "One abrupt interface between two stoichiometric slabs in vacuum, at 0 K, with the film strained to the substrate. Indices are on the axes of each space group's standard setting. Each crystal was relaxed beforehand in r²SCAN+rVV10 in VASP. The learned potential PET-MAD ranked its faces and endings, and with D3 chose the arrangement, and but for magnetic metals and some other magnets set the film's thinning and inner displacements and each slab's far face, which DFT holds as they are. r²SCAN+rVV10 in our DFT code (PAW, 480 eV, dipole correction) relaxed up to 6 Å on each side of the interface, and the same atoms of each slab alone, for up to three pairs of endings. The values are those of the pair with the highest work of separation less the cost of its two cuts, which is the potential's less what the bare slabs gain in DFT. Band edges are those of the unstrained bulk crystals in HSE06, plus any spin–orbit shift from r²SCAN in VASP, lined up by the atoms' potentials in each slab's middle, and followed to the interface along any field there.", "check_against_measurements": {"summary": "The barriers were compared with published measurements on 249 pairs, whatever face was measured and with a pair's two barriers related by its measured gap, and were 0.45 eV off for electrons and 0.53 for holes (root mean square), with the largest misses on wide gaps. Their differences between two substrates under one metal beat predicting none, though for electrons only narrowly without the gaps of over 5 eV, but those between two metals on one substrate didn't: they were 0.44 eV off against 0.38, though 70% of those measured at 0.2 eV or more had the right sign. The works were compared with those of 62 pairs, mostly from liquid drops on ceramics or glass and then raised by 28% (the median by which the solid metals' calculated surface energies exceed their liquids' measured surface tensions), and were 0.76 J/m² too high on average, most of all on nitrides, SiC and diamond, and their differences were worse than predicting none (1.04 against 0.54 J/m²). The dipole is unchecked. Where two metals' barriers were calculated to differ by 0.65 eV or more, the measured difference was typically a third of that, so a ranking of metals is the calculation's, and may not hold in real contacts. The 25 electron barriers that were calculated at 0.6 eV or less, with 1.5 eV or more for holes, were 0.5 eV too low on average. About a fifth of the library was added after this comparison: most of its magnets, ordered alloys and semimetals, every crystal of over 24 atoms, and those with Pr, Nd or a noble gas. Eleven electron barriers with those metals, seven of them Cr's, were then 0.77 eV off, or 0.43 without Cr on BN, which was 2.2 eV too low. Three more were stopped unfinished.", "properties": {"electron barrier": {"bar": "missed, with an error in a change of substrate of 0.63 eV, against a bar of 0.40 and 1.31 for predicting no change", "least_change_taken_as_resolved": "0.65 eV"}, "hole barrier": {"bar": "missed, with an error in a change of substrate of 0.80 eV, against a bar of 0.40 and 1.71 for predicting no change", "least_change_taken_as_resolved": "0.8 eV"}}, "failed": {"a barrier's change between two metals on one substrate": "an error of 0.44 eV, against a bar of 0.40 and 0.38 for predicting no change", "work of separation": "an error in a change of 1.04 J/m², against a bar of 0.45 and 0.54 for predicting no change"}}, "known_limit": "Against measurements of liquid metals on crystals with a gap, this method's works of separation did worse than predicting no change. They are those of ideal, clean faces, and can be many times the measured ones, above all on diamond, SiC and nitrides.", "warnings": ["Nothing tests how far the two crystals would react in time, or whether this interface could be grown. Other faces, endings or oxygen contents can give very different values."], "caution": "Some of these results are doubtful; see the notes after them.", "substrate": {"formula": "HfSe2", "space_group": "P-3m1", "lattice_lengths_A": [3.755, 3.755, 6.19], "face": "(0001)", "cells_in_the_ending": 1, "outer_planes_before_relaxing": "Se, Hf at 1.6 Å", "on_the_relaxed_bare_face": "each element's outermost atom lies at a depth of 0.0 Å for Se and 1.6 Å for Hf", "hse06_gap_eV": 1.0, "r2scan_rvv10_gap_without_spin_orbit_coupling_eV": 0.78, "spin_orbit_coupling_included": true, "bare_ionisation_energy_eV": 5.87, "bare_electron_affinity_eV": 4.87}, "film": {"formula": "TiSi", "space_group": "Pnma", "lattice_lengths_A": [6.5, 3.627, 4.988], "face": "(001)", "cells_in_the_ending": 1, "outer_planes_before_relaxing": "TiSi, TiSi at 1.2 Å, TiSi at 2.5 Å", "on_the_relaxed_bare_face": "each element's outermost atom lies at a depth of 0.0 Å for Si and 0.1 Å for Ti", "note": "The lattice lengths are the unstrained crystal's, and the bare levels the strained film's.", "bare_work_function_eV": 4.0}, "fit": "1 cell of TiSi(001) on 2 of HfSe₂(0001), with [010] along [11-20], in 24.4 Å² and 44 atoms; the film is strained by +3.5% and +0.1% in the plane and −0.8% along its normal", "values": {"electron_barrier_eV": 0.18, "hole_barrier_eV": 0.82, "work_of_separation_J_per_m2": 0.83, "shortest_distance_across_A": 2.64, "interface_dipole_eV": -1.05}, "standard_errors": {"electron_barrier_eV": 0.2, "hole_barrier_eV": 0.2, "interface_dipole_eV": 0.2}, "definitions": {"electron_barrier_eV": "The substrate's conduction edge less the Fermi level.", "hole_barrier_eV": "The Fermi level less the substrate's valence edge.", "work_of_separation_J_per_m2": "The energy to part the interface into two relaxed slabs, with the film still strained.", "shortest_distance_across_A": "The shortest distance between an atom of the substrate and one of the film.", "interface_dipole_eV": "How far joining raises the film's levels against the substrate's, from where a common vacuum level puts them.", "standard_errors": "Rough allowances for tied endings, a field in a slab, charge in r²SCAN's bands or a semimetal's gap on the k-mesh. They aren't statistical, and leave out the method's own error."}, "search": ["the learned potential PET-MAD, with D3's dispersion, relaxed 32 placings, and has a work of separation of 1.00 J/m² for this one", "HfSe₂ ends, before relaxing and in one cell of its face, in Se, Hf at 1.6 Å", "TiSi ends, before relaxing and in one cell of its face, in TiSi, TiSi at 1.2 Å, TiSi at 2.5 Å"], "other_endings": [], "bonding": "shortest distance across 2.64 Å (Ti–Se, the film's atom first); contacts within 1.17 times their covalent radii and 0.7 Å of both atoms' shortest: Ti–Se 4.1 per nm² at 2.64 Å", "structure": {"cell_A": [[3.755, 0.0, 0.0], [0.0, 6.503, 0.0], [0.0, 0.0, 50.4]], "symbols": "Se Hf Se Se Hf Se Se Hf Se Se Hf Se Se Hf Se Se Hf Se Se Hf Se Se Hf Se Ti Si Si Ti Ti Si Si Ti Ti Si Si Ti Ti Si Si Ti Ti Si Si Ti", "substrate_atoms": 24, "positions_from_the_learned_potential_A": [[1.87, 1.08, 7.57], [3.75, 6.5, 9.12], [3.75, 2.17, 10.67], [1.88, 1.08, 13.78], [0.0, 0.0, 15.34], [3.75, 2.17, 16.89], [1.88, 1.08, 19.97], [0.0, 0.0, 21.53], [3.75, 2.17, 23.08], [1.88, 1.13, 26.14], [0.0, 6.49, 27.64], [0.0, 2.18, 29.29], [3.75, 4.33, 7.57], [1.87, 3.25, 9.12], [1.88, 5.42, 10.67], [3.75, 4.34, 13.78], [1.88, 3.25, 15.34], [1.88, 5.42, 16.89], [3.75, 4.34, 19.97], [1.88, 3.25, 21.53], [1.88, 5.42, 23.08], [0.0, 4.33, 26.11], [1.88, 3.31, 27.67], [1.88, 5.45, 29.21], [0.01, 5.27, 42.74], [1.89, 3.61, 42.83], [1.89, 0.42, 41.92], [0.01, 2.26, 41.72], [1.89, 4.56, 40.41], [0.01, 6.37, 40.38], [0.01, 3.1, 39.32], [1.89, 1.3, 39.28], [0.01, 5.47, 37.98], [1.89, 3.66, 37.92], [1.89, 0.41, 36.87], [0.01, 2.23, 36.79], [1.89, 4.54, 35.49], [0.01, 6.35, 35.47], [0.01, 3.13, 34.36], [1.89, 1.33, 34.4], [0.01, 5.54, 33.07], [1.89, 3.68, 32.84], [1.89, 0.36, 31.97], [0.01, 2.04, 31.93]], "relaxed_positions_A": [[1.87, 1.08, 7.57], [3.75, 6.5, 9.12], [3.75, 2.17, 10.67], [1.88, 1.08, 13.78], [0.0, 0.0, 15.34], [3.75, 2.17, 16.89], [1.88, 1.08, 19.97], [0.0, 0.0, 21.53], [3.75, 2.17, 23.08], [1.88, 1.14, 26.14], [0.0, 6.53, 27.67], [0.0, 2.24, 29.3], [3.75, 4.33, 7.57], [1.87, 3.25, 9.12], [1.88, 5.42, 10.67], [3.75, 4.34, 13.78], [1.88, 3.25, 15.34], [1.88, 5.42, 16.89], [3.75, 4.34, 19.97], [1.88, 3.25, 21.53], [1.88, 5.42, 23.08], [0.0, 4.36, 26.12], [1.88, 3.33, 27.67], [1.88, 5.48, 29.23], [0.01, 5.27, 42.75], [1.88, 3.6, 42.84], [1.89, 0.42, 41.93], [0.01, 2.25, 41.74], [1.89, 4.56, 40.42], [0.01, 6.36, 40.4], [0.01, 3.09, 39.33], [1.89, 1.29, 39.3], [0.01, 5.46, 37.99], [1.89, 3.66, 37.93], [1.89, 0.41, 36.88], [0.01, 2.22, 36.81], [1.89, 4.55, 35.47], [0.01, 6.35, 35.47], [0.01, 3.12, 34.38], [1.89, 1.33, 34.4], [0.01, 5.51, 33.08], [1.89, 3.62, 32.85], [1.89, 0.35, 31.98], [0.01, 2.02, 31.93]], "largest_force_eV_per_A": 0.013}, "notes_on_the_results": {"warnings": ["The Fermi level has reached r²SCAN's own conduction band, whose carriers hold it back, so the barriers are less sure. The edges are read just behind the relaxed atoms."]}, "run_times": ["structure search with the learned potential PET-MAD and D3 (44 atoms): 186 s on 16 vCPUs (AMD EPYC).", "r²SCAN+rVV10 potentials and edges of a bulk crystal in our DFT code (3 atoms): 3 s on 16 vCPUs (AMD EPYC).", "HSE06 band edges of a bulk crystal in our DFT code (3 atoms): 6 s on 16 vCPUs (AMD EPYC).", "r²SCAN+rVV10 relaxation of a slab in our DFT code, 3 runs (20 to 44 atoms): 50 to 135 s each on 16 vCPUs (Intel Xeon).", "r²SCAN+rVV10 single point of a slab in our DFT code, 3 runs (20 to 44 atoms): 29 to 181 s each on 16 vCPUs (Intel Xeon)."]}